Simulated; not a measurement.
{"series": "Diffusion of Mn along the Σ7 (321)[-111] symmetric tilt boundary of metals", "what_changes": "the host", "about": "These values are gathered from the members' own records, and the series may have further members that aren't given here. A pair of members is compared in the methods that have both. The methods disagree on it if two put it in opposite orders, each by more than any stated margin, and it's otherwise too close to tell if one is within that margin. Signs are counted likewise. A percentage is null where the mean size is within the margin. Agreement between methods doesn't show that they're right.", "quantities": [{"quantity": "activation energy in the easiest direction, in eV", "methods_and_checks": ["r²SCAN forms and saddles in the DFT code, from a learned potential's search, with the other methods as single points on those structures, scaled to their own lattices. They're at 0 K, with one defect in a small periodic cell. Each activation energy counts from the lowest state in its own cell, so a boundary that binds the mover can have a higher one than the crystal and still carry more. H, B, C, N and O were made to travel only as interstitials. This sort missed its lab check, of activation energies in metals. Differences between guests in one metal were off by 0.41 eV, or 148% of their measured size. Differences between metals' self-diffusion were off by 0.50 eV, or 54% of their measured size. Most guests' measurements are of the triple product, which includes segregation, and were compared with the route's top over the guest in the perfect crystal. The median of three of our higher-energy boundaries stood for a polycrystal. Each was taken in its easiest direction, though a real polycrystal needs the harder ones too."], "members": [{"member": "Cu (fcc)", "r²SCAN": 1.38, "PBEsol": 1.36, "RPBE": 1.14}, {"member": "Mo (bcc)", "r²SCAN": 1.51, "PBEsol": 1.14, "RPBE": 1.16}, {"member": "Rh (fcc)", "r²SCAN": 1.81, "PBEsol": 1.98, "RPBE": 1.64}, {"member": "Ir (fcc)", "r²SCAN": 2.65, "PBEsol": 2.74, "RPBE": 2.38}], "agreement": {"margin": 0.05, "PBEsol against r²SCAN": {"on_each_member's_sign": {"agree": 4, "disagree": 0}, "on_each_pair's_order": {"agree": 5, "disagree": 1}, "mean_difference": -0.0325, "mean_absolute_difference_as_percent_of_the_mean_size": 8.8, "mean_absolute_difference_in_changes_between_members_as_percent_of_their_mean_size": 42.1}, "RPBE against r²SCAN": {"on_each_member's_sign": {"agree": 4, "disagree": 0}, "on_each_pair's_order": {"agree": 5, "disagree": 0, "too_close_to_tell": 1}, "mean_difference": -0.258, "mean_absolute_difference_as_percent_of_the_mean_size": 14.0, "mean_absolute_difference_in_changes_between_members_as_percent_of_their_mean_size": 13.9}}}, {"quantity": "segregation energy of the lowest state, in eV (negative where it's bound)", "methods_and_checks": ["r²SCAN forms and saddles in the DFT code, from a learned potential's search, with the other methods as single points on those structures, scaled to their own lattices. They're at 0 K, with one defect in a small periodic cell. Each activation energy counts from the lowest state in its own cell, so a boundary that binds the mover can have a higher one than the crystal and still carry more. H, B, C, N and O were made to travel only as interstitials. This sort missed its lab check, of activation energies in metals. Differences between guests in one metal were off by 0.41 eV, or 148% of their measured size. Differences between metals' self-diffusion were off by 0.50 eV, or 54% of their measured size. Most guests' measurements are of the triple product, which includes segregation, and were compared with the route's top over the guest in the perfect crystal. The median of three of our higher-energy boundaries stood for a polycrystal. Each was taken in its easiest direction, though a real polycrystal needs the harder ones too."], "members": [{"member": "Cu (fcc)", "r²SCAN": -0.36, "PBEsol": -0.24, "RPBE": -0.24}, {"member": "Mo (bcc)", "r²SCAN": -0.53, "PBEsol": -0.82, "RPBE": -0.63}, {"member": "Rh (fcc)", "r²SCAN": -0.07, "PBEsol": -0.03, "RPBE": -0.03}, {"member": "Ir (fcc)", "r²SCAN": -0.06, "PBEsol": -0.03, "RPBE": -0.03}], "agreement": {"margin": 0.05, "PBEsol against r²SCAN": {"on_each_member's_sign": {"agree": 2, "disagree": 0, "too_close_to_tell": 2}, "on_each_pair's_order": {"agree": 5, "disagree": 0, "too_close_to_tell": 1}, "mean_difference": -0.025, "mean_absolute_difference_as_percent_of_the_mean_size": 47.1, "mean_absolute_difference_in_changes_between_members_as_percent_of_their_mean_size": 72.9}, "RPBE against r²SCAN": {"on_each_member's_sign": {"agree": 2, "disagree": 0, "too_close_to_tell": 2}, "on_each_pair's_order": {"agree": 5, "disagree": 0, "too_close_to_tell": 1}, "mean_difference": 0.0225, "mean_absolute_difference_as_percent_of_the_mean_size": 28.4, "mean_absolute_difference_in_changes_between_members_as_percent_of_their_mean_size": 39.4}}}, {"quantity": "activation energy in the easiest direction less the perfect crystal's, in eV", "methods_and_checks": ["r²SCAN forms and saddles in the DFT code, from a learned potential's search, with the other methods as single points on those structures, scaled to their own lattices. They're at 0 K, with one defect in a small periodic cell. Each activation energy counts from the lowest state in its own cell, so a boundary that binds the mover can have a higher one than the crystal and still carry more. H, B, C, N and O were made to travel only as interstitials. This sort missed its lab check, of activation energies in metals. Differences between guests in one metal were off by 0.41 eV, or 148% of their measured size. Differences between metals' self-diffusion were off by 0.50 eV, or 54% of their measured size. Most guests' measurements are of the triple product, which includes segregation, and were compared with the route's top over the guest in the perfect crystal. The median of three of our higher-energy boundaries stood for a polycrystal. Each was taken in its easiest direction, though a real polycrystal needs the harder ones too."], "members": [{"member": "Cu (fcc)", "r²SCAN": -0.5, "PBEsol": -0.67, "RPBE": -0.5}, {"member": "Mo (bcc)", "r²SCAN": -2.85, "PBEsol": -2.88, "RPBE": -2.67}, {"member": "Rh (fcc)", "r²SCAN": -1.8, "PBEsol": -1.93, "RPBE": -1.7}, {"member": "Ir (fcc)", "r²SCAN": -1.63, "PBEsol": -1.8, "RPBE": -1.6}], "agreement": {"margin": 0.05, "PBEsol against r²SCAN": {"on_each_member's_sign": {"agree": 4, "disagree": 0}, "on_each_pair's_order": {"agree": 6, "disagree": 0}, "mean_difference": -0.125, "mean_absolute_difference_as_percent_of_the_mean_size": 7.4, "mean_absolute_difference_in_changes_between_members_as_percent_of_their_mean_size": 6.4}, "RPBE against r²SCAN": {"on_each_member's_sign": {"agree": 4, "disagree": 0}, "on_each_pair's_order": {"agree": 6, "disagree": 0}, "mean_difference": 0.0775, "mean_absolute_difference_as_percent_of_the_mean_size": 4.6, "mean_absolute_difference_in_changes_between_members_as_percent_of_their_mean_size": 8.4}}}, {"quantity": "activation energy of that mover's dilute flux in the easiest direction less the perfect crystal's, in eV (with the segregation energy counted)", "methods_and_checks": ["r²SCAN forms and saddles in the DFT code, from a learned potential's search, with the other methods as single points on those structures, scaled to their own lattices. They're at 0 K, with one defect in a small periodic cell. Each activation energy counts from the lowest state in its own cell, so a boundary that binds the mover can have a higher one than the crystal and still carry more. H, B, C, N and O were made to travel only as interstitials. This sort missed its lab check, of activation energies in metals. Differences between guests in one metal were off by 0.41 eV, or 148% of their measured size. Differences between metals' self-diffusion were off by 0.50 eV, or 54% of their measured size. Most guests' measurements are of the triple product, which includes segregation, and were compared with the route's top over the guest in the perfect crystal. The median of three of our higher-energy boundaries stood for a polycrystal. Each was taken in its easiest direction, though a real polycrystal needs the harder ones too."], "members": [{"member": "Cu (fcc)", "r²SCAN": -0.87, "PBEsol": -0.91, "RPBE": -0.74}, {"member": "Mo (bcc)", "r²SCAN": -3.38, "PBEsol": -3.7, "RPBE": -3.3}, {"member": "Rh (fcc)", "r²SCAN": -1.87, "PBEsol": -1.96, "RPBE": -1.73}, {"member": "Ir (fcc)", "r²SCAN": -1.68, "PBEsol": -1.83, "RPBE": -1.63}], "agreement": {"margin": 0.05, "PBEsol against r²SCAN": {"on_each_member's_sign": {"agree": 4, "disagree": 0}, "on_each_pair's_order": {"agree": 6, "disagree": 0}, "mean_difference": -0.15, "mean_absolute_difference_as_percent_of_the_mean_size": 7.7, "mean_absolute_difference_in_changes_between_members_as_percent_of_their_mean_size": 11.7}, "RPBE against r²SCAN": {"on_each_member's_sign": {"agree": 4, "disagree": 0}, "on_each_pair's_order": {"agree": 6, "disagree": 0}, "mean_difference": 0.1, "mean_absolute_difference_as_percent_of_the_mean_size": 5.1, "mean_absolute_difference_in_changes_between_members_as_percent_of_their_mean_size": 4.1}}}]}